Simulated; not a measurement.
{"what": "One Ar atom of 25 eV hits a monolayer of WS₂, along the normal, as an ion from a plasma would", "aimed_at": "point 1 of an evenly scattered sequence", "series": "Other records change one of the energy, the projectile, the angle, the aim and the surface.", "method": "Born–Oppenheimer dynamics on r²SCAN forces from plane-wave PAW DFT in VASP, at a cutoff of 400 eV, with the PAW files S_GW, W_sv_GW and Ar_GW, the Γ point, Gaussian smearing of 0.08 eV and no dipole correction. Our script moved the atoms by velocity Verlet, with a varying time step. The slab was relaxed in r²SCAN, to forces of 0.01 eV/Å, and starts at rest, with no thermal or zero-point motion. The Ar arrives as a neutral atom with 25 eV far from the surface, and stands for an ion that has been neutralised on its way in. Atoms over 7.1 Å to the side of the first contact have a weak friction, which takes up what would have spread sideways, unless the projectile has touched them or they're off their sites. Spin-polarised states are tried as atoms come loose. They're also tried every 70 steps while a bond is broken. If a trial's state is lower, and the atom or group that gains the moment is loose, that gets the difference back as motion, having been pulled back by too high a state. Otherwise the difference is lost. Whatever comes clear of the slab is taken out of the cell, and its energy is corrected for the rest of its way by calculating it and the slab apart. The run ends 60 fs after the last atom had 1 eV or was on its way out, or at a limit of time or steps. It goes on for up to 510 fs after the hardest collision while a halogen, or a projectile heavier than He, is driven in and most of the energy is potential, since it may then rebound. If a bond has changed, or the slab has gained or lost an atom, it's then relaxed with its back held, which is a sudden quench.", "surface": "The sheet has the bulk crystal's lattice, and hangs free. For this impact it was repeated sideways, to 2.25 times the area. The cell is W₃₆S₇₂, over 313 Å², and 3.1 Å thick.", "known_errors": "This is one trajectory, and no yield or mean. The first collision changes smoothly with the aim and the energy, but what leaves and what damage stays can change wholly with a shift of a few tenths of an Å, as a real surface's vibrations would bring. The surface is undamaged, where one under a plasma is soon disordered. The electrons stay in their ground state, so an ion's neutralisation energy and any heating of the electrons are left out. Along the part of its path that lies no more than 1 Å outside the slab, Lindhard and Scharff's formula puts the projectile's loss to them at 0.2 eV (under 1% of its energy), which is only a rough guide for so slow an atom, and ignores the slab's gap, which should lessen it. The usual cells' sizes and frictions were tested with the learned potential NEP89 and a ZBL repulsion, on 780 impacts of Ar at 25 to 75 eV on 13 surfaces, against cells of about 800 to 1,500 atoms, which for the amorphous ones were wider but no deeper. The projectile's fate was the same in 97%, and the energy that it kept differed by a mean 0.4% of the impact's. Where either cell lost an atom off its top, both lost as many in about 70%. The counts of broken bonds differed by 28% of their mean. The sheet has no substrate, which would stiffen it, and could catch or send back what passes through. This sort of impact hasn't been checked against measurements.", "depths": "Depths count down from the host's top, which is the highest atom of its own elements in the slab at rest, outside any loose molecule, and are negative above that. Bonds are judged by distance.", "first_atoms_near_the_line_of_flight_in_r²SCAN": [{"atom": "S", "depth_Å": 0.0, "off_the_line_by_Å": 0.49, "bonded_to": "3 W", "its_shortest_bond_Å": 2.41, "Bader_charge_e": -0.7}, {"atom": "W", "depth_Å": 1.56, "off_the_line_by_Å": 1.42, "bonded_to": "6 S", "its_shortest_bond_Å": 2.41, "Bader_charge_e": 1.41}, {"atom": "W", "depth_Å": 1.56, "off_the_line_by_Å": 1.91, "bonded_to": "6 S", "its_shortest_bond_Å": 2.41, "Bader_charge_e": 1.41}, {"atom": "S", "depth_Å": 3.13, "off_the_line_by_Å": 0.49, "bonded_to": "3 W", "its_shortest_bond_Å": 2.41, "Bader_charge_e": -0.7}], "outcome_in_r²SCAN": "The Ar is reflected, and keeps 5.00 eV (20.0% of its energy). Nothing else leaves within 639 fs. No bond is left broken or new.", "the_trajectory_in_r²SCAN": {"fs": 639, "steps": 196, "the_projectile's_greatest_depth_Å": -0.79, "its_closest_approaches_Å": {"S": 1.63, "W": 2.62}, "what_came_clear": [{"what": "Ar", "through": "the top", "clear_after_fs": 120, "kinetic_energy_far_away_eV": 5.0, "degrees_from_the_normal": 10, "turned_by_degrees": 170, "cost_of_the_rest_of_its_way_when_taken_out_eV": 0.02}], "greatest_kinetic_energy_of_one_of_the_slab's_atoms_eV": {"S": {"in_the_trajectory": 8.82, "from_a_head-on_collision_of_two_free_atoms": 24.7}, "W": {"in_the_trajectory": 4.07, "from_a_head-on_collision_of_two_free_atoms": 14.66}}, "where_the_energy_is_at_the_end_eV": {"the_motion_of_all_that_left": 5.0, "the_motion_of_all_that_stayed": 8.23, "potential_energy": 7.5, "taken_up_by_friction": 4.29, "lost_by_the_total's_error": -0.02}, "some_steps": {"columns": ["fs", "the projectile's depth, Å", "its kinetic energy, eV", "its nearest atom, Å", "the slab's kinetic energy, eV", "the potential energy, eV"], "rows": [[1.2, -3.67, 25.01, "S 3.70", 0.0, -0.01], [7.1, -3.02, 24.89, "S 3.06", 0.0, 0.11], [13.1, -2.37, 23.79, "S 2.43", 0.02, 1.2], [19.4, -1.73, 18.27, "S 1.87", 0.56, 6.17], [25.6, -1.24, 8.34, "S 1.63", 4.74, 11.97], [29.6, -1.03, 4.3, "S 1.74", 8.54, 12.1], [51.5, -0.82, 0.98, "S 2.31", 9.47, 14.53], [70.4, -1.33, 3.28, "S 2.62", 11.73, 9.98], [85.4, -1.98, 4.54, "S 2.87", 8.02, 12.46], [99.0, -2.62, 4.94, "S 3.19", 4.58, 15.51], [112.3, -3.26, 5.02, "S 3.71", 4.02, 15.99], [152.8, null, null, null, 8.21, 11.77], [613.9, null, null, null, 4.03, 11.94]]}}, "the_hardest_collision": {"about": "The step with the greatest force on the projectile, before anything had left. Its potential energy counts from the slab at rest and the projectile far away, and is a single point in each method on r²SCAN's structures.", "fs": 25.6, "depth_Å": -1.24, "nearest_atom": "S", "distance_Å": 1.63, "r²SCAN_force_eV_per_Å": 27.2, "the_projectile's_kinetic_energy_eV": 8.34, "potential_energy_eV": {"r²SCAN": 11.97, "r²SCAN+rVV10": 11.8, "PBEsol": 11.25, "RPBE": 12.39}, "the_methods'_spread": "1.14 eV, which is 5% of the impact's energy"}, "starting_structure": {"about": "36 atoms at and beneath the first contact, relaxed in r²SCAN. All places are in Cartesian Å, with x and y from the aim, and z from the host's top. The line of flight crosses x = y = 0 at z = 2.00.", "cell": [[-9.512, 16.475, 0.0], [-9.512, -16.475, 0.0], [0.0, 0.0, 17.1]], "r²SCAN_gap_on_these_k-points_eV": 2.03, "atoms": ["S -0.49 -0.01 0.00", "S 2.68 -0.01 0.00", "S 1.10 2.73 0.00", "S 1.10 -2.76 0.00", "S -2.08 2.73 0.00", "S -2.08 -2.76 0.00", "S -3.66 -0.01 0.00", "S 4.27 2.73 0.00", "S 4.27 -2.76 0.00", "S -0.49 5.48 0.00", "S -0.49 -5.50 0.00", "S 5.85 -0.01 0.00", "S -5.25 2.73 0.00", "S -5.25 -2.76 0.00", "S 2.68 5.48 0.00", "W 1.09 0.90 -1.56", "W -0.49 -1.84 -1.56", "W -2.08 0.90 -1.56", "W 2.68 -1.84 -1.56", "W -0.49 3.65 -1.56", "W -3.66 -1.84 -1.56", "W 4.27 0.90 -1.56", "W 2.68 3.65 -1.56", "W 1.09 -4.59 -1.56", "W -2.08 -4.59 -1.56", "W -3.66 3.65 -1.56", "W -5.25 0.90 -1.56", "S -0.49 -0.01 -3.13", "S 2.68 -0.01 -3.13", "S 1.09 2.73 -3.13", "S 1.09 -2.76 -3.13", "S -2.08 2.73 -3.13", "S -2.08 -2.76 -3.13", "S -3.66 -0.01 -3.13", "S 4.27 2.73 -3.13", "S 4.27 -2.76 -3.13"]}, "run_times": ["r²SCAN relaxation in VASP (108 atoms): 1,420 s on 32 vCPUs (Intel Xeon).", "single points of a free atom or molecule in VASP, in several spin states (r²SCAN) (1 atoms): 32 s on 16 vCPUs (AMD EPYC).", "a leg of a r²SCAN trajectory in VASP, 3 runs (109 atoms): 3,950 to 7,699 s each on 32 vCPUs (AMD EPYC).", "single points in VASP (r²SCAN, r²SCAN+rVV10, PBEsol, RPBE), 2 runs (108 to 109 atoms): 535 to 543 s each on 32 vCPUs (Intel Xeon).", "single points of a free atom or molecule in VASP, in several spin states (r²SCAN, r²SCAN+rVV10, PBEsol, RPBE) (1 atoms): 54 s on 16 vCPUs (AMD EPYC).", "r²SCAN single point in VASP, with Bader's charges by critic2 (108 atoms): 315 s on 32 vCPUs (AMD EPYC)."]}